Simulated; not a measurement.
{"material": "amorphous Si₅₀Y₂₆Sc₂₄ oxide", "family": "silicate, aluminate and oxynitride glasses", "design": {"Al": 0, "Mg": 0, "Sr": 0, "La": 0, "Y": 26, "Sc": 24, "Ta": 0, "Ti": 0, "nitrogen": 0}, "nominal_atomic_percent": {"Si": 18.18, "Y": 9.46, "Sc": 8.73, "O": 63.64}, "method": "One small cell of this glass, which a learned potential quenched from the melt. r²SCAN in the DFT code relaxed the atoms without spin, in a cell whose volume the potential had set, and HSE06 was run on the result. A gap lies between a cell's highest filled and lowest empty levels at Γ, so tail and defect states count. The formation energy is from the elements' crystals and O₂ and N₂ molecules, with no correction. The quench is many orders of magnitude faster than any real melt's, and the glass has no hydrogen or pores, so a deposited film may be denser or lighter. This composition may crystallise or unmix when it is really melted.", "check_against_measurements": "None of these values has been checked against measurements.", "atoms_in_the_cell": {"O": 49, "Sc": 7, "Si": 14, "Y": 7}, "shows_crystalline_order": false, "formation_energy_ev_per_atom": -3.322, "r2scan_gap_ev": 4.326, "hse06_gap_ev": 5.667, "relaxation": {"converged": true, "steps": 10, "energy_change_ev": -0.119, "largest_force_left_ev_per_angstrom": 0.014}, "structure_from_the_learned_potential": {"cubic_cell_side_angstrom": 10.074, "positions_angstrom": {"O": [[0.945, 2.176, 3.046], [2.524, 7.515, 6.491], [6.579, 8.443, 4.455], [9.276, 7.617, 4.06], [0.323, 5.481, 6.407], [9.261, 3.319, 7.946], [6.08, 3.003, 4.577], [5.047, 4.337, 9.898], [6.481, 0.667, 3.289], [6.194, 2.803, 7.844], [3.227, 6.404, 3.652], [7.53, 5.467, 2.543], [5.004, 8.821, 2.175], [9.589, 9.538, 10.03], [3.009, 4.337, 5.334], [2.73, 3.87, 2.061], [7.858, 6.676, 6.435], [9.597, 6.99, 1.075], [3.726, 8.954, 9.634], [5.704, 2.872, 2.004], [8.303, 4.553, 4.831], [9.021, 0.737, 7.727], [7.285, 9.197, 8.757], [4.893, 5.661, 7.551], [7.53, 8.349, 1.224], [1.887, 9.841, 7.424], [0.296, 4.106, 0.23], [6.025, 0.373, 6.725], [0.005, 4.697, 3.023], [3.445, 2.011, 3.71], [2.162, 7.763, 1.395], [4.193, 9.512, 4.449], [3.338, 6.235, 9.779], [9.932, 8.012, 7.1], [5.215, 1.01, 9.374], [7.799, 4.285, 10.024], [5.607, 5.697, 4.881], [3.752, 1.581, 7.374], [8.144, 2.775, 2.828], [1.48, 7.772, 8.954], [8.011, 1.442, 0.064], [0.895, 2.139, 6.306], [9.137, 0.014, 4.988], [9.069, 5.893, 8.627], [0.966, 1.694, 9.032], [2.424, 1.334, 1.102], [9.706, 9.554, 2.378], [1.482, 9.222, 4.188], [5.87, 6.861, 9.792]], "Sc": [[6.263, 2.822, 10.073], [7.633, 6.263, 0.634], [3.717, 6.129, 5.777], [5.762, 8.947, 0.162], [3.044, 8.269, 3.178], [2.858, 0.793, 9.106], [7.494, 6.665, 4.346]], "Si": [[4.804, 5.73, 9.178], [9.918, 9.113, 4.0], [6.58, 2.264, 3.227], [2.726, 7.74, 9.955], [9.155, 8.535, 1.216], [8.521, 4.337, 3.234], [9.218, 4.345, 9.214], [2.473, 2.278, 2.444], [1.477, 8.29, 7.407], [5.588, 9.412, 3.601], [0.095, 1.949, 7.689], [9.352, 6.46, 7.083], [5.348, 1.408, 7.723], [8.392, 0.201, 9.158]], "Y": [[1.364, 5.567, 1.561], [6.578, 4.379, 6.335], [7.74, 9.236, 6.354], [0.018, 1.695, 1.126], [2.68, 0.75, 5.49], [0.908, 3.978, 5.044], [4.387, 4.225, 3.533]]}}, "structure_relaxed_by_dft": {"cubic_cell_side_angstrom": 10.074, "positions_angstrom": {"O": [[0.932, 2.18, 3.056], [2.56, 7.473, 6.605], [6.581, 8.441, 4.488], [9.265, 7.607, 4.084], [0.364, 5.489, 6.305], [9.261, 3.306, 7.91], [6.073, 2.999, 4.563], [5.014, 4.371, 9.957], [6.492, 0.65, 3.318], [6.17, 2.796, 7.866], [3.287, 6.431, 3.712], [7.521, 5.449, 2.534], [5.002, 8.816, 2.195], [9.557, 9.571, 10.063], [3.062, 4.341, 5.325], [2.689, 3.898, 2.105], [7.879, 6.662, 6.435], [9.56, 6.995, 1.068], [3.703, 8.967, 9.671], [5.703, 2.82, 1.993], [8.29, 4.566, 4.82], [9.034, 0.726, 7.727], [7.261, 9.252, 8.782], [4.961, 5.628, 7.563], [7.511, 8.362, 1.238], [1.883, 9.848, 7.426], [0.219, 4.05, 0.228], [6.035, 0.401, 6.688], [10.066, 4.694, 3.008], [3.428, 2.019, 3.711], [2.186, 7.663, 1.415], [4.197, 9.485, 4.46], [3.312, 6.254, 9.668], [9.965, 8.004, 7.04], [5.206, 0.986, 9.371], [7.742, 4.368, 9.905], [5.624, 5.685, 4.898], [3.758, 1.558, 7.38], [8.149, 2.768, 2.831], [1.424, 7.839, 9.01], [8.024, 1.515, 0.03], [0.898, 2.128, 6.281], [9.142, 0.015, 4.993], [9.191, 5.877, 8.561], [0.987, 1.727, 9.015], [2.393, 1.377, 1.1], [9.716, 9.534, 2.402], [1.485, 9.196, 4.22], [5.846, 6.89, 9.81]], "Sc": [[6.24, 2.862, 10.056], [7.606, 6.282, 0.672], [3.759, 6.128, 5.813], [5.737, 8.968, 0.181], [3.052, 8.247, 3.185], [2.854, 0.804, 9.089], [7.49, 6.661, 4.359]], "Si": [[4.806, 5.738, 9.174], [9.923, 9.092, 4.03], [6.581, 2.249, 3.224], [2.704, 7.736, 9.964], [9.131, 8.55, 1.233], [8.514, 4.328, 3.241], [9.195, 4.343, 9.16], [2.45, 2.294, 2.46], [1.482, 8.288, 7.44], [5.596, 9.399, 3.621], [0.109, 1.94, 7.669], [9.404, 6.447, 7.01], [5.356, 1.393, 7.726], [8.384, 0.244, 9.167]], "Y": [[1.309, 5.515, 1.497], [6.596, 4.35, 6.325], [7.749, 9.233, 6.355], [0.015, 1.678, 1.146], [2.702, 0.726, 5.489], [0.965, 3.955, 5.001], [4.405, 4.259, 3.525]]}}, "run_times": ["a learned potential's quench at 7 K/ps in LAMMPS, 4 melts to a run, 4 runs (399 to 401 atoms): 4,276 to 5,055 s each on 4 vCPUs (AMD EPYC).", "a learned potential's quench of 6 small cells in LAMMPS (80 atoms): 306 s on 4 vCPUs (AMD EPYC).", "r²SCAN relaxation, 6 runs (77 to 80 atoms): 35 to 67 s each on 16 vCPUs (AMD EPYC).", "r²SCAN single point, 6 runs (77 to 80 atoms): 6 to 12 s each on 16 vCPUs (AMD EPYC, Intel Xeon).", "HSE06 single point, 6 runs (77 to 80 atoms): 19 to 22 s each on 16 vCPUs (AMD EPYC)."]}